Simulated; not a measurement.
{"formula": "Rh2In9", "space_group": "P2_1/c", "property": "plasma frequency and Fermi velocity", "method": {"name": "r²SCAN", "program": "The DFT code and BoltzTraP2 26.3.1", "known_error": "In our tests on 28 metals, its plasma frequencies missed the measured ones by 13% in the median and were mostly too high, most of all in the magnets Fe and FeSn, at 1.7 and 2.6 times the measured."}, "notes": ["BoltzTraP2 interpolated the bands from 2464 irreducible k-points. The sums over the Fermi surface are at 300 K, without spin–orbit coupling. The plasma frequency is Drude's, unscreened. All electrons are taken to have one mean free path λ, which isn't calculated. Correlations that make electrons heavier are left out."], "structure": {"cell": {"a": 7.03, "b": 7.049, "c": 9.746, "beta": 93.12}, "sites": [["Rh", "4e", 0.2607, 0.1241, 0.8332], ["In", "2a", 0, 0, 0], ["In", "4e", 0.0902, 0.7081, 0.2283], ["In", "4e", 0.2103, 0.1164, 0.5469], ["In", "4e", 0.3938, 0.6937, 0.4961], ["In", "4e", 0.4063, 0.0239, 0.2711]], "relaxed_in": "r²SCAN", "starting_structure": "a guess, made by putting other elements into another crystal's structure, and relaxing or resizing it with learned potentials"}, "values": {"plasma_frequency_eV": 3.32, "rms_fermi_velocity_1e5_m_per_s": 5.49, "resistivity_times_mean_free_path_1e-16_ohm_m2": 26.4, "lowest_plasma_frequency_eV": 2.7, "highest_plasma_frequency_eV": 3.71, "resistivity_times_mean_free_path_along_best_axis_1e-16_ohm_m2": 22.0, "resistivity_times_mean_free_path_along_worst_axis_1e-16_ohm_m2": 37.5}, "ground_state": {"method": "r²SCAN", "program": "dft", "energy_above_hull_meV_per_atom": 4, "magnetic_order": "none"}, "notes_on_the_results": {"notes": ["The plasma frequency is 3.71 eV at 14° from the normal to the bc plane, 3.48 at 14° from c and 2.70 along b, with a root mean square of 3.32. On their own k-mesh, these sums have 0.31 states per eV and atom at the Fermi level.", "The resistivity times λ is 22.0 × 10⁻¹⁶ Ω m² at 10° from the normal to the bc plane, 24.2 at 10° from c and 37.5 along b, with a harmonic mean of 26.4."]}, "run_times": {"this_property": ["r²SCAN single point with band energies, 11 runs (22 atoms, 96 k-points): from 47 s (bands at 126 k-points) to 6.7 min (bands at 917 k-points) on 16 vCPUs, summing to 27 min.", "BoltzTraP2, band interpolation and Boltzmann transport, 5 runs (22 atoms, 9 bands): from 3 s (53 irreducible k-points) to 36 s (2,464 irreducible k-points) on 4 vCPUs (AMD EPYC), summing to 53 s.", "Together these used 7.2 vCPU-hours."]}}